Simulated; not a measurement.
{"property": "how strain changes a point defect's energies", "host": "bixbyite Y2O3", "formula": "Y2O3", "defect": "Zr on a site of Y paired with a vacancy of O", "symbol": "Zr_Y–v_O", "method": "Plane-wave PAW DFT, in a supercell of 160 sites with one k-point away from Γ, Gaussian smearing of 0.01 eV and no symmetry, at 0 K and without vibrations, dispersion or spin–orbit coupling. Each charge starts from its own lowest site, structure and spin, which a search of many sites, rebonded shapes and random moves had found in r²SCAN and HSE06, without strain and with an older build. HSE06 relaxed the atoms to 0.005 eV/Å without strain, and to 0.01 at each strain of the series. DD-r²SCAN, r²SCAN and HSEsol each moved the atoms again, without strain. Each method has its own lattice and elastic constants, and its cutoff's middle is 510 eV in HSE06, 570 eV in DD-r²SCAN, 570 eV in r²SCAN and 570 eV in HSEsol. DD-r²SCAN is a dielectric-dependent global hybrid on r²SCAN, whose 26.7% of exact exchange is the inverse of r²SCAN's optical permittivity. Each relaxed cell was searched for lower electronic states, with an open shell's net spin held. A strained one starts from the unstrained structure and magnetic order, so another form may come lower under strain. Dipoles come from the stress less the perfect supercell's, averaged over the defect's own symmetry. Charged formation energies have Kumagai and Oba's correction, with r²SCAN's static permittivity and its slope in the strain. Their dipoles take the band edge's own slope, in place of the program's estimated offset.", "known_error": "Against measurements, and as a share of their mean size, HSE06 missed the volumes of 12 dopants in Si, Ge, GaAs and diamond by 20% on average, the pressure shifts of 16 levels in Si, Ge, GaAs and InP by 19%, and the traceless dipoles of 6 defects in Si and diamond by 26%, with every clear sign right. Most of those levels' shifts are largely the band's own. No other host was checked, and so no oxide or nitride.", "definitions": "Strain and stress are positive in tension. The conventional cell's a lies along x and its b in the plane of x and y, and tensors are listed as xx, yy, zz, yz, xz and xy. The elastic dipole is minus the formation energy's slope in the strain, with the atoms' chemical potentials fixed. The relaxation volume is that energy's slope in the pressure, where 1 Å³ is 6.24 meV/GPa. It's the crystal's change of volume at a fixed number of sites. An atom's listed neighbours are only its nearest, and may leave out bonds that are over about a tenth longer. So these volumes and the series leave out the new site that a vacancy's atom may take elsewhere, which its formation volume and enthalpy would include. A charged defect's values depend on where its electrons go, and have the Fermi level tied to the valence band's top unless they name the conduction band. Where a strain splits either edge, dipoles and slopes take its mean, while the series takes the highest valence state and the lowest conduction one. Under biaxial strain the crystal is a film on the named plane with a free face, and under uniaxial stress a bar along the named direction with free sides, both by linear elasticity. Slopes are for the printed orientation under each equivalent plane or direction. The series takes at each sign the one that lowers the energy most, as if the defect could turn. Each charge is oriented and turned by itself, so the difference of two charges' printed slopes needn't be a level's. The values hold only for the printed form and its copies under the host's symmetry. Any form on an unlike site or along an unlike bond wasn't strained, though it can lie close in energy and have slopes of the other sign.", "notes": ["At the charge -1: Another spin lay close in the search, so the spin is uncertain.", "By the search it can also take the charge -2, +2 and +3, at which it wasn't strained.", "All the methods share a supercell and k-point that needn't have the host's symmetry. Where an unpaired electron has nearly equal orbitals to choose from, that can pick one or turn the dipole.", "DD-r²SCAN has no value for the charge -1, since its spin was shared out differently.", "r²SCAN has no value for the charge -1, since its spin was shared out differently.", "At some strains the program doubted the state or energy of the charge -1 (replaced_spins, started_without_orbitals)."], "host_crystal": {"space_group": "Ia-3", "a_b_c_Å": {"HSE06": [10.587, 10.587, 10.587], "DD-r²SCAN": [10.566, 10.566, 10.566], "r²SCAN": [10.609, 10.609, 10.609], "HSEsol": [10.511, 10.511, 10.511]}, "volume_per_atom_Å3": {"HSE06": 14.83, "DD-r²SCAN": 14.75, "r²SCAN": 14.93, "HSEsol": 14.52}, "bulk_modulus_GPa": {"HSE06": 149, "DD-r²SCAN": 156, "r²SCAN": 149, "HSEsol": 157}, "elastic_constants_in_HSE06_GPa": {"C11": 226, "C12": 110, "C44": 76}, "band_gap_eV": {"HSE06": 5.69, "DD-r²SCAN": 6.87, "r²SCAN": 4.67, "HSEsol": 5.64}, "gap_under_pressure_meV_per_GPa": {"HSE06": 28.9, "DD-r²SCAN": 29.2, "r²SCAN": 27.2, "HSEsol": 27.0}, "dipole_to_add_per_unit_charge_for_the_conduction_band_in_HSE06_eV": [4.3, 4.3, 4.3, 0.0, 0.0, 0.0]}, "states": [{"charge": 1, "net_spin_μB": 0, "structure_in_HSE06": {"point_group_within_0.1_Å": "1", "in_words": "One Zr has 5 O at 2.08 to 2.21 Å, and lies on a site of Y, which in the perfect crystal has 6 neighbours at a mean 2.28 Å. A site of O, which in the perfect crystal has 4 neighbours at a mean 2.28 Å, is empty, with 3 Y at 2.29 to 2.35 Å and 1 Zr at 2.37 Å from its middle.", "nearest_atoms_Å": ["Zr 0.43 -0.84 -0.72", "O 1.93 -1.86 0.29", "O 1.92 0.28 -1.64", "O -0.37 -2.31 -1.99", "O -0.82 0.42 -2.01", "O -0.82 -1.95 0.73", "Y 0.78 1.90 2.36", "Y -1.96 1.90 -0.69", "Y -1.93 -0.45 2.00"]}, "Bader_charges_and_volumes_in_HSE06": "Zr +1.72 e and 21.9 Å³; the perfect host's O -1.49 e and 16.2 Å³; the perfect host's Y +2.23 e and 12.8 Å³", "elastic_dipole_eV": {"HSE06": [-5.4, -5.0, -5.3, 1.6, 0.6, -0.1], "DD-r²SCAN": [-5.7, -5.2, -5.6, 1.5, 0.6, -0.1], "r²SCAN": [-5.1, -4.8, -5.2, 1.4, 0.6, 0.0], "HSEsol": [-5.4, -5.0, -5.4, 1.5, 0.6, 0.0]}, "relaxation_volume_Å3": {"HSE06": -5.6, "DD-r²SCAN": -5.6, "r²SCAN": -5.4, "HSEsol": -5.4}, "relaxation_volume_with_the_Fermi_level_at_the_conduction_band_Å3": {"HSE06": -1.0, "DD-r²SCAN": -1.0, "r²SCAN": -1.1, "HSEsol": -1.0}, "slopes_of_the_formation_energy": {"meV_per_%_of_biaxial_strain": {"(0 0 1)": {"HSE06": 52, "DD-r²SCAN": 54, "r²SCAN": 47, "HSEsol": 50}, "(0 1 0)": {"HSE06": 58, "DD-r²SCAN": 60, "r²SCAN": 55, "HSEsol": 57}, "(1 0 0)": {"HSE06": 51, "DD-r²SCAN": 51, "r²SCAN": 48, "HSEsol": 50}}, "meV_per_%_of_strain_under_uniaxial_stress": {"[1 1 0]": {"HSE06": 22, "DD-r²SCAN": 22, "r²SCAN": 19, "HSEsol": 21}, "[1 -1 0]": {"HSE06": 20, "DD-r²SCAN": 21, "r²SCAN": 19, "HSEsol": 20}, "[1 0 -1]": {"HSE06": 31, "DD-r²SCAN": 32, "r²SCAN": 29, "HSEsol": 31}, "[1 0 1]": {"HSE06": 16, "DD-r²SCAN": 17, "r²SCAN": 15, "HSEsol": 15}, "[0 1 -1]": {"HSE06": 40, "DD-r²SCAN": 39, "r²SCAN": 36, "HSEsol": 38}, "[0 1 1]": {"HSE06": 1, "DD-r²SCAN": 2, "r²SCAN": 2, "HSEsol": 2}}}}, {"charge": 0, "net_spin_μB": 1, "structure_in_HSE06": {"point_group_within_0.04_Å": "1", "in_words": "One Zr has 5 O at 2.08 to 2.32 Å, and lies 0.29 Å from a site of Y, which in the perfect crystal has 6 neighbours at a mean 2.28 Å. A site of O, which in the perfect crystal has 4 neighbours at a mean 2.28 Å, is empty, with 3 Y at 2.28 to 2.32 Å and 1 Zr at 2.55 Å from its middle. The largest moments, in μB, are 0.20 on Zr and 0.14 on Y.", "nearest_atoms_Å": ["Zr 0.48 -0.88 -0.78", "O 1.89 -1.82 0.42", "O 1.90 0.44 -1.54", "O -0.55 -2.34 -1.95", "O -0.84 0.45 -1.97", "Y 0.70 1.96 2.41", "Y -1.98 1.93 -0.60", "O -0.87 -1.94 0.78", "Y -1.95 -0.41 2.03"]}, "elastic_dipole_eV": {"HSE06": [-2.6, -2.8, -3.2, 1.9, 0.1, 0.6], "DD-r²SCAN": [-2.5, -2.7, -3.3, 1.8, 0.1, 0.6], "r²SCAN": [-2.4, -2.6, -3.2, 1.7, 0.0, 0.5], "HSEsol": [-2.6, -2.9, -3.3, 1.9, 0.2, 0.7]}, "relaxation_volume_Å3": {"HSE06": -3.1, "DD-r²SCAN": -2.9, "r²SCAN": -2.9, "HSEsol": -3.0}, "slopes_of_the_formation_energy": {"meV_per_%_of_biaxial_strain": {"(0 0 1)": {"HSE06": 22, "DD-r²SCAN": 19, "r²SCAN": 17, "HSEsol": 22}, "(0 1 0)": {"HSE06": 31, "DD-r²SCAN": 31, "r²SCAN": 30, "HSEsol": 30}, "(1 0 0)": {"HSE06": 35, "DD-r²SCAN": 35, "r²SCAN": 34, "HSEsol": 35}}, "meV_per_%_of_strain_under_uniaxial_stress": {"[1 1 0]": {"HSE06": 2, "DD-r²SCAN": 0, "r²SCAN": 0, "HSEsol": 1}, "[1 -1 0]": {"HSE06": 16, "DD-r²SCAN": 15, "r²SCAN": 13, "HSEsol": 17}, "[1 0 -1]": {"HSE06": 14, "DD-r²SCAN": 14, "r²SCAN": 12, "HSEsol": 14}, "[1 0 1]": {"HSE06": 11, "DD-r²SCAN": 11, "r²SCAN": 12, "HSEsol": 10}, "[0 1 -1]": {"HSE06": 37, "DD-r²SCAN": 36, "r²SCAN": 35, "HSEsol": 37}, "[0 1 1]": {"HSE06": -9, "DD-r²SCAN": -7, "r²SCAN": -7, "HSEsol": -8}}}}, {"charge": -1, "net_spin_μB": 0, "structure_in_HSE06": {"point_group_within_0.1_Å": "1", "in_words": "One Zr has 4 O at 2.09 to 2.23 Å and 1 O at 2.40 Å, and lies 0.38 Å from a site of Y, which in the perfect crystal has 6 neighbours at a mean 2.28 Å. A site of O, which in the perfect crystal has 4 neighbours at a mean 2.28 Å, is empty, with 3 Y at 2.27 to 2.31 Å and 1 Zr at 2.64 Å from its middle.", "nearest_atoms_Å": ["Zr 0.50 -0.90 -0.82", "O 1.86 -1.79 0.50", "O 1.88 0.53 -1.48", "O -0.62 -2.35 -1.92", "O -0.85 0.46 -1.94", "Y -1.98 1.94 -0.56", "Y 0.66 2.00 2.45", "Y -1.97 -0.38 2.06", "O -0.90 -1.93 0.83"]}, "elastic_dipole_eV": {"HSE06": [0.8, 0.2, 0.5, 2.7, -0.9, 0.7], "HSEsol": [0.6, -0.1, 0.2, 2.7, -0.8, 0.7]}, "relaxation_volume_Å3": {"HSE06": 0.5, "HSEsol": 0.2}, "relaxation_volume_with_the_Fermi_level_at_the_conduction_band_Å3": {"HSE06": -4.1, "HSEsol": -4.1}, "slopes_of_the_formation_energy": {"meV_per_%_of_biaxial_strain": {"(0 0 1)": {"HSE06": -6, "HSEsol": -3}, "(0 1 0)": {"HSE06": -11, "HSEsol": -9}, "(1 0 0)": {"HSE06": 1, "HSEsol": 5}}, "meV_per_%_of_strain_under_uniaxial_stress": {"[1 1 0]": {"HSE06": -10, "HSEsol": -10}, "[1 -1 0], [1 0 1]": {"HSE06": 6, "HSEsol": 7}, "[1 0 -1]": {"HSE06": -15, "HSEsol": -13}, "[0 1 -1]": {"HSE06": 33, "HSEsol": 34}, "[0 1 1]": {"HSE06": -32, "HSEsol": -30}}}}], "levels": [{"transition": "(+1/0)", "above_the_valence_band_eV": {"HSE06": 4.97, "DD-r²SCAN": 5.67, "r²SCAN": 4.12, "HSEsol": 5.01}, "growth_of_its_distance_from_the_valence_band_meV_per_GPa": {"HSE06": 16, "DD-r²SCAN": 17, "r²SCAN": 16, "HSEsol": 15}, "growth_of_its_distance_from_the_conduction_band_meV_per_GPa": {"HSE06": 13, "DD-r²SCAN": 12, "r²SCAN": 12, "HSEsol": 12}}, {"transition": "(0/-1)", "above_the_valence_band_eV": {"HSE06": 5.31, "HSEsol": 5.34}, "growth_of_its_distance_from_the_valence_band_meV_per_GPa": {"HSE06": 22, "HSEsol": 20}, "growth_of_its_distance_from_the_conduction_band_meV_per_GPa": {"HSE06": 6, "HSEsol": 7}}], "agreement_of_the_methods": "Each of the defect's volumes and slopes has 2 to 4 methods. Of the 29 that aren't close to zero, they agree on every sign, and their range is a median 9% of the largest size. They agree on the order of the charges' volumes.", "series_in_HSE06": {"hydrostatic_pressure": {"volume_change_%": [-1.5, 0.0, 1.5], "pressure_GPa": [2.31, 0.0, -2.16], "band_gap_eV": [5.75, 5.685, 5.621], "charge_+1": {"change_in_formation_energy_meV": [-82, 0, 74], "the_same_at_the_conduction_band_meV": [-17, 0, 9], "mean_distance_from_Zr_to_its_5_nearest_O_Å": [2.125, 2.133, 2.14], "mean_distance_from_an_empty_site_of_O_to_its_neighbours_Å": [2.32, 2.338, 2.357]}, "charge_0": {"change_in_formation_energy_meV": [-46, 0, 39], "mean_distance_from_Zr_to_its_5_nearest_O_Å": [2.157, 2.167, 2.176], "mean_distance_from_an_empty_site_of_O_to_its_neighbours_Å": [2.344, 2.362, 2.381]}, "charge_-1": {"change_in_formation_energy_meV": [4, 0, -10], "mean_distance_from_Zr_to_its_4_nearest_O_Å": [2.129, 2.137, 2.143], "mean_distance_from_an_empty_site_of_O_to_its_neighbours_Å": [2.356, 2.374, 2.393]}, "(+1/0)_above_the_valence_band_eV": [5.004, 4.968, 4.933], "(0/-1)_above_the_valence_band_eV": [5.356, 5.306, 5.256]}, "biaxial_strain_on_(0 0 1)_unless_another_is_named": {"strain_%": [-2.0, -1.0, 0.0, 1.0, 2.0], "stress_GPa": [-4.82, -2.34, 0.0, 2.22, 4.31], "volume_change_per_unit_strain": 1.02, "band_gap_eV": [5.732, 5.714, 5.685, 5.617, 5.537], "rise_of_the_valence_top_beyond_its_mean_slope_meV": [33, 13, 0, 23, 56], "charge_+1": {"plane": ["(0 1 0)", "(0 1 0)", null, "(1 0 0)", "(1 0 0)"], "change_in_formation_energy_meV": [-101, -49, 0, 68, 140], "the_same_at_the_conduction_band_meV": [-54, -20, 0, 0, -9], "mean_distance_from_Zr_to_its_5_nearest_O_Å": [2.124, 2.128, 2.133, 2.138, 2.144], "mean_distance_from_an_empty_site_of_O_to_its_neighbours_Å": [2.313, 2.325, 2.338, 2.355, 2.371]}, "charge_0": {"plane": ["(1 0 0)", "(1 0 0)", null, "(0 0 1)", "(0 0 1)"], "change_in_formation_energy_meV": [-78, -37, 0, 20, 39], "mean_distance_from_Zr_to_its_5_nearest_O_Å": [2.153, 2.16, 2.167, 2.174, 2.181], "mean_distance_from_an_empty_site_of_O_to_its_neighbours_Å": [2.333, 2.347, 2.362, 2.37, 2.378]}, "charge_-1": {"plane": ["(1 0 0)", "(1 0 0)", null, "(0 1 0)", "(0 1 0)"], "change_in_formation_energy_meV": [-44, -16, 0, -37, -89], "mean_distance_from_Zr_to_its_4_nearest_O_Å": [2.126, 2.131, 2.137, 2.139, 2.141], "mean_distance_from_an_empty_site_of_O_to_its_neighbours_Å": [2.345, 2.36, 2.374, 2.39, 2.408]}, "(+1/0)_above_the_valence_band_eV": [4.99, 4.98, 4.968, 4.92, 4.867], "(0/-1)_above_the_valence_band_eV": [5.34, 5.326, 5.306, 5.248, 5.178]}, "uniaxial_stress_along_[1 1 0]_unless_another_is_named": {"strain_%": [-1.0, 0.0, 1.0], "stress_GPa": [-1.86, 0.0, 1.8], "volume_change_per_unit_strain": 0.41, "band_gap_eV": [5.696, 5.685, 5.658], "rise_of_the_valence_top_beyond_its_mean_slope_meV": [5, 0, 8], "charge_+1": {"direction": ["[0 1 -1]", null, "[0 1 1]"], "change_in_formation_energy_meV": [-35, 0, 6], "the_same_at_the_conduction_band_meV": [-24, 0, -21], "mean_distance_from_Zr_to_its_5_nearest_O_Å": [2.128, 2.133, 2.133], "mean_distance_from_an_empty_site_of_O_to_its_neighbours_Å": [2.335, 2.338, 2.348]}, "charge_0": {"direction": ["[0 1 -1]", null, "[0 1 1]"], "change_in_formation_energy_meV": [-38, 0, -12], "mean_distance_from_Zr_to_its_5_nearest_O_Å": [2.161, 2.167, 2.167], "mean_distance_from_an_empty_site_of_O_to_its_neighbours_Å": [2.36, 2.362, 2.372]}, "charge_-1": {"direction": ["[0 1 -1]", null, "[0 1 1]"], "change_in_formation_energy_meV": [-40, 0, -42], "mean_distance_from_Zr_to_its_4_nearest_O_Å": [2.133, 2.137, 2.137], "mean_distance_from_an_empty_site_of_O_to_its_neighbours_Å": [2.373, 2.374, 2.385]}, "(+1/0)_above_the_valence_band_eV": [4.965, 4.968, 4.95], "(0/-1)_above_the_valence_band_eV": [5.304, 5.306, 5.275]}}, "run_times": ["HSE06 relaxation and search for lower states of the perfect supercell, in the DFT code (160 atoms): 39 s on one H200.", "HSE06 relaxation and search for lower states, in the DFT code, 3 runs (159 atoms): 50 to 193 s each on one H100.", "HSE06 relaxations and searches for lower states under strain of the perfect supercell, in the DFT code, 4 runs (160 atoms): 62 to 134 s each on one H200.", "HSE06 relaxations and searches for lower states under strain of the perfect supercell, in the DFT code, 2 runs (160 atoms): 76 to 123 s each on one H100.", "HSE06 relaxations and searches for lower states under strain, in the DFT code, 3 runs (159 atoms): 305 to 1,088 s each on one H100.", "DD-r²SCAN relaxation and search for lower states of the perfect supercell, in the DFT code (160 atoms): 51 s on one H200.", "DD-r²SCAN relaxation and search for lower states, in the DFT code, 3 runs (159 atoms): 88 to 230 s each on one H100.", "r²SCAN relaxation and search for lower states of the perfect supercell, in the DFT code (160 atoms): 117 s on 16 vCPUs (AMD EPYC).", "r²SCAN relaxation and search for lower states, in the DFT code, 3 runs (159 atoms): 562 to 1,954 s each on 16 vCPUs (AMD EPYC 9755, Intel Xeon 6975P-C).", "HSEsol relaxation and search for lower states of the perfect supercell, in the DFT code (160 atoms): 76 s on one H100.", "HSEsol relaxation and search for lower states, in the DFT code, 3 runs (159 atoms): 63 to 178 s each on one H100."]}